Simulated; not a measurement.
{"title": "Pt dissolved in Ta₂AlC", "series": ["Guests in Ta₂AlC, between the sites", "Guests in Ta₂AlC, on the Al site", "Guests in Ta₂AlC, on the C site", "Guests in Ta₂AlC, on the Ta site", "Pt in conducting carbides, between the sites", "Pt in conducting carbides, on a metal's site", "Pt in conducting carbides, on a non-metal's site"], "method": "Plane-wave PAW DFT in our DFT code, in a neutral periodic cell of the ideal crystal, of fixed size, at 0 K, with no zero-point energy or spin–orbit coupling. The learned potential PET-OMat-S 1.0 proposed starting structures, and gives none of the values. r²SCAN relaxed them with quicker settings: a 2×2×2 k-mesh, a smearing of 0.2 eV, coarser grids, larger cores for a host's late metals, and plane waves that fade out around 390 eV. r²SCAN's energies are single points at those structures, on a 6×6×5 mesh (interpolated from a coarser one) with that cutoff at 570 eV and a search for lower electronic and magnetic states, and are extrapolated from a smearing of 0.1 eV to none. PBEsol, RPBE and optB86b-vdW gave single points on the coarse mesh, with spin only where r²SCAN has moments and with those structures stretched to each one's own lattice, and take r²SCAN's correction for the mesh. Tantalum has 13 valence electrons.", "definitions": "A solution energy is that of putting one guest atom in the crystal, and is positive where that costs energy. The guest comes from face-centred cubic Pt. A removed host atom joins its own pure element (body-centred cubic Ta; face-centred cubic Al; diamond), so energies for different sites aren't for one equilibrium. A relaxation volume is by how much the defect would swell the crystal at a fixed shape (which the bulk modulus also assumes), from the cell's pressure. The strain energy is roughly what that swelling would take off the solution energy, and hasn't been taken off.", "known_errors": "These solution energies haven't been checked against measurements. In tests, a final mesh 1.6 times as dense moved 9 solution energies by 0.03 eV on average (0.9% of their size, and 0.06 eV at most). Cells of twice the size moved 15 solution energies by 0.05 eV on average (1.4% of their size, and 0.19 eV at most). VASP in our DFT code's place moved 9 solution energies by 0.01 eV on average (0.3% of their size, and 0.03 eV at most).", "host": {"name": "Ta₂AlC", "structure": "layered MAX phase", "space_group": "P6_3/mmc (194)", "r²SCAN lattice constants, Å": [3.076, 3.076, 13.93], "r²SCAN bulk modulus, GPa": 205, "supercell": "128 sites, at least 12.3 Å from their images", "formation energy, eV per atom": {"r²SCAN": -0.62, "PBEsol": -0.58, "RPBE": -0.56, "optB86b-vdW": -0.57}, "r²SCAN mean Bader charges, e": {"Ta": 1.03, "Al": -0.08, "C": -1.97}}, "sites": {"on the Ta site": {"solution energy, eV": {"against pure Ta": {"r²SCAN": 1.76, "PBEsol": 1.99, "RPBE": 1.67, "optB86b-vdW": 1.81}}, "agreement": "r²SCAN, PBEsol, RPBE and optB86b-vdW put it from 1.67 to 1.99 eV, a spread of 18% of r²SCAN's value.", "in r²SCAN": {"guest's nearest atoms' distances, Å": {"Al": [2.44, 2.44, 2.44], "C": [2.72, 2.72, 2.72], "Ta": [3.12, 3.12, 3.12, 3.12, 3.12, 3.12]}, "guest's moment, μB": 0.0, "relaxation volume, Å³": 2.0, "those distances in the perfect crystal, Å": {"C": [2.18, 2.18, 2.18]}, "guest's distance from the site, Å": 0.72, "largest move of a host atom, Å": 0.13, "strain energy of the fixed cell, eV": 0.0, "atoms around the guest (x y z from it, Å)": "Al 1.64 -0.94 1.54; Al -1.64 -0.94 1.54; Al 0.00 1.90 1.54; C 0.00 -1.81 -2.03; C 1.57 0.92 -2.03; C -1.57 0.92 -2.03; Ta 1.50 -2.62 -0.77; Ta -1.50 -2.62 -0.77; Ta 3.02 0.02 -0.76; Ta -3.02 0.02 -0.76; Ta 1.53 2.62 -0.76; Ta -1.53 2.62 -0.76"}}, "on the Al site": {"solution energy, eV": {"against pure Al": {"r²SCAN": -0.26, "PBEsol": -0.25, "RPBE": -0.36, "optB86b-vdW": -0.26}}, "agreement": "r²SCAN, PBEsol, RPBE and optB86b-vdW put it from -0.36 to -0.25 eV, a spread of 42% of r²SCAN's value.", "in r²SCAN": {"guest's nearest atoms' distances, Å": {"Al": [2.78, 2.78, 2.93, 2.94, 3.18, 3.18], "Ta": [2.83, 2.83, 2.83, 2.83, 3.0, 3.0]}, "guest's moment, μB": 0.0, "relaxation volume, Å³": 2.1, "those distances in the perfect crystal, Å": {"Ta": [2.85, 2.85, 2.85, 2.85, 2.85, 2.85], "Al": [3.08, 3.08, 3.08, 3.08, 3.08, 3.08]}, "guest's distance from the site, Å": 0.21, "largest move of a host atom, Å": 0.15, "strain energy of the fixed cell, eV": 0.0, "atoms around the guest (x y z from it, Å)": "Al -1.47 2.36 0.00; Al 1.48 2.36 0.00; Ta -1.54 0.67 2.28; Ta -1.54 0.67 -2.28; Ta 1.54 0.67 2.28; Ta 1.54 0.67 -2.28; Al -2.93 -0.23 0.00; Al 2.93 -0.23 0.00; Ta 0.00 -1.98 2.25; Ta 0.00 -1.98 -2.25; Al -1.48 -2.82 0.00; Al 1.48 -2.82 0.00"}}, "on the C site": {"solution energy, eV": {"against pure C": {"r²SCAN": 7.0, "PBEsol": 6.87, "RPBE": 6.48, "optB86b-vdW": 6.72}}, "agreement": "r²SCAN, PBEsol, RPBE and optB86b-vdW put it from 6.48 to 7.00 eV, a spread of 7% of r²SCAN's value.", "in r²SCAN": {"guest's nearest atoms' distances, Å": {"Ta": [2.34, 2.34, 2.34, 2.87, 2.87, 2.87], "Al": [3.04, 3.04]}, "guest's moment, μB": 0.0, "relaxation volume, Å³": 24.8, "those distances in the perfect crystal, Å": {"Ta": [2.18, 2.18, 2.18, 2.18, 2.18, 2.18]}, "guest's distance from the site, Å": 1.02, "largest move of a host atom, Å": 0.55, "strain energy of the fixed cell, eV": 0.22, "atoms around the guest (x y z from it, Å)": "Ta 0.00 2.30 0.39; Ta -1.99 -1.17 0.38; Ta 1.99 -1.17 0.38; Ta 0.00 -1.77 -2.26; Ta 1.53 0.88 -2.26; Ta -1.53 0.88 -2.26; Al -1.57 0.90 2.44; Al 1.57 0.90 2.44; Al 0.00 -1.81 2.44; C 1.56 2.70 -1.02; C -1.56 2.70 -1.02; C 3.12 0.00 -1.02; C -3.12 0.00 -1.02; C 1.56 -2.71 -1.03; C -1.56 -2.71 -1.03"}}, "added, as an interstitial": {"solution energy, eV": {"r²SCAN": -0.22, "PBEsol": -0.11, "RPBE": -0.11, "optB86b-vdW": -0.11}, "agreement": "r²SCAN, PBEsol, RPBE and optB86b-vdW put it from -0.22 to -0.11 eV, a spread of 50% of r²SCAN's value.", "in r²SCAN": {"form": "The guest lies off the sites, 1.76 Å from the nearest.", "guest's nearest atoms' distances, Å": {"Al": [2.28, 2.29, 2.29], "Ta": [2.85, 2.85, 2.85, 2.85, 2.85, 2.85]}, "guest's moment, μB": 0.0, "relaxation volume, Å³": 14.8, "atoms around the guest (x y z from it, Å)": "Al 0.00 -2.28 0.00; Al 1.95 1.20 0.00; Al -1.95 1.20 0.00; Ta -1.54 -0.88 -2.23; Ta 1.54 -0.88 -2.23; Ta -1.54 -0.88 2.23; Ta 1.54 -0.88 2.23; Ta 0.00 1.78 -2.22; Ta 0.00 1.78 2.23; C 0.00 0.01 -3.48; C 0.00 0.02 3.48", "strain energy of the fixed cell, eV": 0.08}}}, "run_times": ["r²SCAN relaxation of the perfect supercell, in our DFT code (128 atoms): 80 s on 16 vCPUs (AMD EPYC).", "r²SCAN single points at the full cutoff, on the fine mesh with a search for lower electronic states, and on the coarse mesh, in our DFT code, 7 runs (128 to 129 atoms): 40 to 50 s each on one H100.", "single points in PBEsol, RPBE, optB86b-vdW, in our DFT code, 5 runs (128 to 129 atoms): 12 to 39 s each on one H100.", "relaxations of a reference crystal or molecule in each functional, in our DFT code, 10 runs (1 to 8 atoms): 6 to 70 s each on 8 vCPUs (AMD EPYC, AMD EPYC 9755).", "a search for single sites' forms with the learned potential PET-OMat-S 1.0, which only proposes structures, 3 runs (128 atoms): 59 to 295 s each on 4 vCPUs (AMD EPYC, Intel Xeon).", "r²SCAN relaxations of one site, in our DFT code, 3 runs (128 atoms): 121 to 591 s each on 8 vCPUs (AMD EPYC 9755).", "a search for forms and paths with the learned potential PET-OMat-S 1.0, which only proposes structures (129 atoms): 1,483 s on 8 vCPUs (AMD EPYC).", "a stretch of the search for the lowest path, which is many r²SCAN relaxations and elastic bands, in our DFT code (129 atoms): 398 s on one H100."]}